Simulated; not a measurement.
{"property": "nucleation of a metal on a surface: a small cluster, flat against heaped", "metal": "Ti", "atoms": 3, "substrate": "bare Si(100), with buckled dimers (p(2×2))", "series": ["Ti clusters on bare Si(100), with buckled dimers (p(2×2)), by the number of atoms", "Clusters of 3 atoms on bare Si(100), with buckled dimers (p(2×2)), by the metal", "Clusters of 3 Ti atoms, by the substrate"], "slab": "The slab was cut from the bulk crystal, with 7 atomic layers and an H-capped back. The lowest 2 layers and their H are held. Its cell has 72 atoms. The p(2×2) buckling stands in for the real face's closely related c(4×2).", "method": "Plane-wave PAW DFT, with a dipole correction, a 2×2 k-mesh shifted off Γ and 0.03 eV of Gaussian smearing, from which the energies are extrapolated to none. r²SCAN+rVV10 (cutoff 510 eV) chose the structures. PBEsol (510 eV) and rev-vdW-DF2 (510 eV) relaxed those again wherever they give a value, with no wider search. All are on r²SCAN+rVV10's lattice. In the DFT code each final energy had a search for lower electronic states with collinear spins, which doesn't try every magnetic order. There is no spin–orbit, zero-point or thermal term, and no vibrations were calculated. The free atom is in each method's lowest state, which needn't be the real atom's.", "search": "The learned potentials PET-MAD-S v1.6.0 and PET-OMat-S v1.0.0 (with D3) and a third one relaxed 370 random, grown and altered starts, and any that split or came within 4.3 Å of its periodic image was dropped. r²SCAN+rVV10 at 450 eV on a 1×1 k-mesh shifted off Γ began to relax 19 of their low structures, and went on with 7, of which 4 had the full settings. A potential also chose some of the relaxations' steps, but every structure here ends on DFT's own forces (at most 0.06 eV/Å, or 0.08 in the other relaxed methods).", "definitions": "A cluster is heaped if an atom sits on top of others, or stands over 1.2 Å above one and clearly further from the slab, so an upright one counts. Any other is called flat, and can be tilted, puckered or even three-dimensional. Either may be a saddle. One under which a bond of the slab has parted counts apart, as reacted. Reactions, alloying and defects weren't searched for. But for their difference, the energies are of the lower of flat and heaped, and a positive binding is a gain.", "known_errors": "This method missed our own marks against measurements. In r²SCAN+rVV10, dimers' binding on metals had a median error of 47% (0.09 eV; always guessing the measured median gives 34%), too strong in 6 of 14, with the right sign in 10 of 11 changes over 0.1 eV. Lone atoms' binding, nearly all on metals, had a median error of 26% (0.53 eV; always guessing the measured median gives 15%), too strong in 21 of 26, with the right sign in 48 of 62 changes over 0.1 eV. Whether the flat cluster of six is the lower gave the observed wetting in 50 of 59 pairs, and wrongly said 'wets' in 9 and 'does not wet' in 0, while guessing that metals alone are wetted gets 50. No nitride, silica or passivated face was among these. A search of twice the effort from another seed, on 25 random pairs of this sort, ended over 0.1 eV lower for 8 of 129 structures and as much higher for 1 (by at most 1.2 eV, or 11% of that one's binding against free atoms). It found 6 forms that the first hadn't, and missed 3. With a denser mesh (and a metal one layer thicker) or a wider sheet, the binding per atom of 12 clusters of four against free atoms moved by at most 0.09 eV (2%). Heaped less flat moved by at most 0.11 eV (10% of its mean size), but for one case whose new search missed the lowest heap, by 2.0 eV.", "doubts": ["Some of these results are doubtful; see the notes after them."], "note": "Its flat form's atoms differ in height by 1.9 Å, so that form isn't a level layer.", "energies_eV": {"heaped less flat, for the whole cluster (positive if flat is lower)": {"r²SCAN+rVV10": 1.05, "PBEsol": 1.56, "rev-vdW-DF2": 1.5}, "binding per atom, against lone adatoms": {"r²SCAN+rVV10": -0.31, "PBEsol": -0.24, "rev-vdW-DF2": -0.2}, "binding of the last atom, against a lone adatom": {"r²SCAN+rVV10": -0.1, "PBEsol": 0.24, "rev-vdW-DF2": 0.4}, "energy per atom over the bulk metal": {"r²SCAN+rVV10": 0.09, "PBEsol": 0.08, "rev-vdW-DF2": 0.17}, "binding per atom, against free atoms": {"r²SCAN+rVV10": 4.78, "PBEsol": 5.74, "rev-vdW-DF2": 5.21}}, "agreement_on_the_sign": {"heaped less flat, for the whole cluster (positive if flat is lower)": "all 3 methods agree", "binding per atom, against lone adatoms": "all 3 methods agree"}, "reacted_over_the_lowest_intact_in_r²SCAN+rVV10_eV": -0.95, "structures_in_r²SCAN+rVV10": {"surface_cell_ang": [[10.87, 0.0], [0.0, 10.87]], "flat": {"shape": "planar", "raised_atoms": 0, "distances_between_neighbours_ang": [2.68, 2.7, 3.51], "each_atom's_nearest_in_the_slab_ang": ["Si 2.58, Si 2.58, Si 2.64, Si 2.67, Si 2.67, Si 2.68", "Si 2.60, Si 2.60, Si 2.64, Si 2.66, Si 2.69, Si 2.70", "Si 2.61, Si 2.61, Si 2.63"], "heights_over_the_clean_slab's_highest_atom_but_H_ang": [-1.23, -1.22, 0.65], "largest_move_of_a_slab_atom_but_H_ang": 0.85, "bader_charge_e": 3.25, "atoms'_Hirshfeld_moments_muB": [-0.1, -0.2, 1.1], "moment_of_the_cell_muB": 2.0, "highest_filled_and_lowest_empty_level_on_the_mesh_from_the_vacuum_eV": [-4.72, -4.45], "binding_within_the_cluster_lifted_off_and_frozen_eV": 2.94, "binding_of_that_frozen_cluster_to_the_slab_eV": 11.41, "distance_to_its_periodic_image_ang": 8.7, "atoms_from_its_middle_ang": ["Ti -1.05 -1.44 -0.63", "Ti 1.42 1.06 -0.62", "Ti -0.37 0.38 1.25"], "nearest_slab_atoms_ang": ["Si 0.53 -3.19 0.42", "Si 0.19 -0.20 -2.53", "Si 3.15 -0.55 0.44", "Si -2.84 0.21 0.44", "Si -0.27 2.86 0.45", "Si -1.19 1.19 -1.11", "Si 2.97 2.62 -2.09", "Si -2.61 -3.01 -2.07", "Si 1.59 -1.60 -1.03", "Si 4.36 1.05 -0.87", "Si 1.46 4.04 -0.78", "Si -1.26 -1.67 -3.62", "Si -4.05 -1.51 -0.79", "Si -1.11 -4.44 -0.83", "Si 1.66 1.25 -3.63"]}, "heaped": {"shape": "planar", "raised_atoms": 2, "distances_between_neighbours_ang": [2.7, 2.7, 3.0], "each_atom's_nearest_in_the_slab_ang": ["Si 2.50, Si 2.55, Si 2.75", "Si 2.58, Si 2.58, Si 2.60, Si 2.74, Si 2.75, Si 2.87", "Si 2.49, Si 2.56, Si 2.76"], "heights_over_the_clean_slab's_highest_atom_but_H_ang": [0.75, -1.25, 0.77], "largest_move_of_a_slab_atom_but_H_ang": 0.61, "bader_charge_e": 2.73, "atoms'_Hirshfeld_moments_muB": [-1.3, -0.1, -1.3], "moment_of_the_cell_muB": -4.0, "highest_filled_and_lowest_empty_level_on_the_mesh_from_the_vacuum_eV": [-4.35, -3.87], "binding_within_the_cluster_lifted_off_and_frozen_eV": 3.11, "binding_of_that_frozen_cluster_to_the_slab_eV": 10.19, "distance_to_its_periodic_image_ang": 9.0, "atoms_from_its_middle_ang": ["Ti -1.30 -0.83 0.66", "Ti 0.48 -0.47 -1.34", "Ti 0.82 1.30 0.68"], "nearest_slab_atoms_ang": ["Si -1.51 1.50 -0.21", "Si -2.25 -0.43 -1.67", "Si 0.44 2.25 -1.67", "Si 1.95 0.86 -2.99", "Si -0.85 -1.94 -2.99", "Si 2.16 -2.14 -0.26", "Si -3.88 -1.35 -0.12", "Si 1.36 3.88 -0.13", "Si 0.55 -3.32 -1.60", "Si 3.34 -0.54 -1.61", "Si 0.55 -0.55 -4.32"]}, "reacted": {"shape": "planar", "distances_between_neighbours_ang": [2.74, 2.74, 3.32], "each_atom's_nearest_in_the_slab_ang": ["Si 2.51, Si 2.52, Si 2.66, Si 2.67, Si 2.68, Si 2.69", "Si 2.51, Si 2.52, Si 2.66, Si 2.67, Si 2.68, Si 2.69", "Si 2.40, Si 2.40, Si 2.64, Si 2.64, Si 2.64, Si 2.64"], "heights_over_the_clean_slab's_highest_atom_but_H_ang": [0.44, 0.44, -1.74], "slab_bonds_parted": {"Si–Si": 1}, "largest_move_of_a_slab_atom_but_H_ang": 1.28, "atoms'_Hirshfeld_moments_muB": [-0.1, -0.1, 0.3], "moment_of_the_cell_muB": 0.0, "highest_filled_and_lowest_empty_level_on_the_mesh_from_the_vacuum_eV": [-4.75, -4.31], "distance_to_its_periodic_image_ang": 8.8, "atoms_from_its_middle_ang": ["Ti 1.17 1.17 0.73", "Ti -1.17 -1.17 0.73", "Ti 0.00 0.00 -1.45"], "nearest_slab_atoms_ang": ["Si -1.39 -1.37 -2.84", "Si 1.37 1.39 -2.84", "Si 1.77 3.56 0.24", "Si -3.56 -1.77 0.24", "Si -1.77 -3.57 0.22", "Si 3.57 1.77 0.22", "Si -0.04 -2.63 -1.23", "Si 2.63 0.04 -1.23", "Si -1.43 1.43 0.25", "Si -2.64 -0.03 -1.22", "Si 0.03 2.64 -1.22", "Si 1.44 -1.44 0.25", "Si -0.01 0.01 -4.17"]}}, "lone_adatom": {"binding_against_the_free_atom_eV": {"r²SCAN+rVV10": 5.09, "PBEsol": 5.98, "rev-vdW-DF2": 5.41}, "in_r²SCAN+rVV10": {"each_atom's_nearest_in_the_slab_ang": ["Si 2.40, Si 2.40, Si 2.42, Si 2.42, Si 2.65, Si 2.65"], "heights_over_the_clean_slab's_highest_atom_but_H_ang": [0.37], "largest_move_of_a_slab_atom_but_H_ang": 0.65, "bader_charge_e": 1.27, "atoms'_Hirshfeld_moments_muB": [0.0], "moment_of_the_cell_muB": 0.0, "highest_filled_and_lowest_empty_level_on_the_mesh_from_the_vacuum_eV": [-5.08, -4.49]}}, "free_atom's_unpaired_electrons": {"r²SCAN+rVV10": 4.0, "PBEsol": 4.0, "rev-vdW-DF2": 3.5, "HSE06+D3(BJ)": 2.0}, "bulk_metal_cohesive_energy_eV": {"r²SCAN+rVV10": 4.88, "PBEsol": 5.82, "rev-vdW-DF2": 5.38}, "clean_slab_in_r²SCAN+rVV10": {"band_edges_from_the_vacuum_on_a_2x2_mesh_through_Gamma_eV": [-5.36, -4.98]}, "other_runs": "Those of the lone adatom, the clean slab and the other references are in this pair's record of two atoms, and each smaller cluster's in its own.", "notes_on_the_results": {"doubts": ["Under the flat cluster of 2, a slab atom over 4.5 Å away moved by 0.8 Å, so its energy may include a change of the surface itself.", "An atom of the flat cluster of 2 lies 1.1 Å below the slab's highest atom but H, and so in the surface or a hollow of it.", "Under the flat cluster, a slab atom over 4.5 Å away moved by 0.9 Å, so its energy may include a change of the surface itself.", "An atom of the flat cluster lies 1.2 Å below the slab's highest atom but H, and so in the surface or a hollow of it.", "Under the heaped cluster, a slab atom over 4.5 Å away moved by 0.5 Å, so its energy may include a change of the surface itself.", "An atom of the heaped cluster lies 1.2 Å below the slab's highest atom but H, and so in the surface or a hollow of it.", "The lone adatom is only metastable. A separate search found one that stretches or opens a bond of the surface, and is more strongly bound by 0.25 eV in PBEsol (4% of its binding) and 0.10 eV in rev-vdW-DF2 (2% of its binding).", "With 2 and 3 Ti a reacted structure lies lower in r²SCAN+rVV10, so the intact ones that the energies use are only metastable.", "The program questioned the state or energy of the lone adatom in HSE06+D3(BJ) (dispersion_reference_change), the flat cluster of 2 in HSE06+D3(BJ) (unconfirmed_state) and the clean slab in HSE06+D3(BJ) (dispersion_reference_change)."]}, "run_times": ["relaxations with a learned potential, and not DFT, 4 runs (75 atoms): 1 to 26 s each on one shared H100.", "search for a cluster's structures on the learned potential PET-MAD-S v1.6.0 (75 atoms): 359 s on 8 vCPUs (AMD EPYC).", "search for a cluster's structures on the learned potential PET-OMat-S v1.0.0 (75 atoms): 262 s on 8 vCPUs (AMD EPYC).", "r²SCAN+rVV10 points of a first look at a cluster, in the DFT code, 8 runs (75 atoms): 70 to 358 s each on 8 vCPUs (AMD EPYC, Intel Xeon).", "r²SCAN+rVV10 points of a first look at a cluster (first steps chosen on PET-MAD-S v1.6.0, corrected to them), in the DFT code, 5 runs (75 atoms): 154 to 606 s each on 8 vCPUs (AMD EPYC 9755, Intel Xeon).", "r²SCAN+rVV10 points of a first look at a cluster (first steps chosen on PET-OMat-S v1.0.0, corrected to them), in the DFT code, 6 runs (75 atoms): 87 to 291 s each on 8 vCPUs (AMD EPYC, AMD EPYC 9755, Intel Xeon).", "r²SCAN+rVV10 points that relax a cluster (first steps chosen on PET-OMat-S v1.0.0, corrected to them), in the DFT code, 6 runs (75 atoms): 148 to 595 s each on 8 vCPUs (AMD EPYC, AMD EPYC 9755, Intel Xeon).", "r²SCAN+rVV10 points that relax a cluster, in the DFT code (75 atoms): 74 s on 8 vCPUs (AMD EPYC).", "r²SCAN+rVV10 points that relax a cluster, with the search for lower states (first steps chosen on PET-OMat-S v1.0.0, corrected to them), in the DFT code, 4 runs (75 atoms): 276 to 1,105 s each on 16 vCPUs (AMD EPYC, Intel Xeon).", "PBEsol points that relax a cluster, with the search for lower states (first steps chosen on PET-OMat-S v1.0.0, corrected to them), in the DFT code, 2 runs (75 atoms): 349 to 589 s each on 16 vCPUs (AMD EPYC 9755, Intel Xeon).", "rev-vdW-DF2 points that relax a cluster, with the search for lower states (first steps chosen on PET-OMat-S v1.0.0, corrected to them), in the DFT code, 2 runs (75 atoms): 361 to 655 s each on 16 vCPUs (AMD EPYC, Intel Xeon).", "r²SCAN+rVV10 single points of a cluster lifted off its slab, with the search for lower states, in the DFT code, 2 runs (3 atoms): 1,329 to 1,418 s each on 8 vCPUs (AMD EPYC 9755)."]}